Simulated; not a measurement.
{"material": "Fd-3m C(111) on P4bm Ba₂TiSi₂O₈(100)", "family": "junctions of semiconductors and insulators", "design": {"substrate": "Ba2TiSi2O8", "film": "C", "fit": 1}, "method": "One abrupt interface between two stoichiometric slabs in vacuum, at 0 K, with the film strained to the substrate. Indices are on the axes of each space group's standard setting. Each crystal was relaxed beforehand in r²SCAN+rVV10 in VASP. The learned potential PET-MAD ranked its faces and endings, and with D3 chose the arrangement, and but for magnetic metals and some other magnets set the film's thinning and inner displacements and each slab's far face, which DFT holds as they are. r²SCAN+rVV10 in our DFT code (PAW, 480 eV, dipole correction) relaxed up to 6 Å on each side of the interface, and the same atoms of each slab alone, for up to three pairs of endings. The values are those of the pair with the highest work of separation less the cost of its two cuts, which is the potential's less what the bare slabs gain in DFT. A bare slab of diamond, Si, Ge or SiC is then run again, as a single point, from parallel spins on its atoms that lack a fourth neighbour. If that lowers it by over 0.02 J/m², the joined cell is run from the same start. A cell that spin lowers by over 0.005 J/m², and leaves with a force of over 0.3 eV/Å, is relaxed again with it, and each cell's lowest state counts. That is done for the first pair of endings, and for any other that trails it by less than the first's bare slabs gain plus 0.15 J/m², and their ranking then counts each joined cell's gain too. Band edges are those of the unstrained bulk crystals in HSE06, plus any spin–orbit shift, lined up by the atoms' potentials in each slab's middle, and followed to the interface along any field there. The spin–orbit shifts of Ba₂TiSi₂O₈ are from r²SCAN in VASP.", "check_against_measurements": {"summary": "The valence offsets were compared with published measurements on 103 pairs, whatever face was measured, and the conduction offsets on 40, many of them derived from measured gaps. They were 0.91 and 0.93 eV off (root mean square). Half of the valence offsets were within 0.38 eV, but 19 missed by over 1 eV, and the worst by 3.9 eV. Sorted afterwards, those with a face that is said to be made neutral by a partly filled plane, or with a warning of a field, did no better than predicting no change, and those with a gap of over 6 eV were about 1.2 eV off. The work and the dipole are unchecked. About a fifth of the library was added after this comparison: most of its magnets, ordered alloys and semimetals, every crystal of over 24 atoms, and those with Pr, Nd or a noble gas.", "properties": {"valence offset": {"bar": "missed, with a mean error in a change of 0.92 eV, against a bar of 0.35 and 1.76 for predicting no change", "least_change_taken_as_resolved": "0.95 eV"}, "conduction offset": {"bar": "missed, with a mean error in a change of 0.70 eV, against a bar of 0.35 and 1.42 for predicting no change", "least_change_taken_as_resolved": "0.95 eV"}}}, "known_limit": "Our DFT code often warns that a k-mesh, which is shifted off Γ, lacks the crystal's symmetry. For 107 bulk crystals with that warning, the HSE06 gaps were within 0.1 eV of VASP's. Its effect on the slabs is untested.", "warnings": ["Only those faces of Ba₂TiSi₂O₈ that have small cells were tried, so it may have one of lower energy.", "Nothing tests how far the two crystals would react in time, or whether this interface could be grown. Other faces, endings or oxygen contents can give very different values."], "caution": "Some of these results are doubtful; see the notes after them.", "substrate": {"formula": "Ba2TiSi2O8", "space_group": "P4bm", "lattice_lengths_A": [8.534, 8.534, 5.156], "face": "(100)", "cells_in_the_ending": 1, "outer_planes_before_relaxing": "O, Ba at 1.0 Å, SiO at 1.4 Å, O at 1.8 Å", "on_the_relaxed_bare_face": "each element's outermost atom lies at a depth of 0.0 Å for O, 0.8 Å for Ba, 1.2 Å for Si and 2.6 Å for Ti", "hse06_gap_eV": 5.85, "r2scan_rvv10_gap_without_spin_orbit_coupling_eV": 4.41, "spin_orbit_coupling_included": true, "bare_ionisation_energy_eV": 7.59, "bare_electron_affinity_eV": 1.73}, "film": {"formula": "C", "space_group": "Fd-3m", "lattice_lengths_A": [3.559, 3.559, 3.559], "face": "(111)", "cells_in_the_ending": 1, "outer_planes_before_relaxing": "C, C at 0.5 Å, C at 2.1 Å, C at 2.6 Å", "note": "The lattice lengths are the unstrained crystal's, and the bare levels the strained film's.", "hse06_gap_eV": 5.3, "r2scan_rvv10_gap_without_spin_orbit_coupling_eV": 4.34, "spin_orbit_coupling_included": false, "bare_ionisation_energy_eV": null, "bare_electron_affinity_eV": null}, "fit": "8 cells of C(111) on 1 of Ba₂TiSi₂O₈(100), with [10-1] along [001], in 44.0 Å² and 185 atoms; the film is strained by +2.5% and −2.1% in the plane and +0.1% along its normal", "values": {"valence_offset_eV": null, "conduction_offset_eV": null, "work_of_separation_J_per_m2": null, "shortest_distance_across_A": 1.43, "interface_dipole_eV": null, "alignment": null}, "standard_errors": {}, "definitions": {"valence_offset_eV": "The film's valence edge less the substrate's.", "conduction_offset_eV": "The film's conduction edge less the substrate's.", "work_of_separation_J_per_m2": "The energy to part the interface into two relaxed slabs, with the film still strained.", "shortest_distance_across_A": "The shortest distance between an atom of the substrate and one of the film.", "interface_dipole_eV": "How far joining raises the film's levels against the substrate's, from where a common vacuum level puts them."}, "search": ["Ba₂TiSi₂O₈ ends, before relaxing and in one cell of its face, in O, Ba at 1.0 Å, SiO at 1.4 Å, O at 1.8 Å", "C ends, before relaxing and in one cell of its face, in C, C at 0.5 Å, C at 2.1 Å, C at 2.6 Å", "the far face of C, away from the interface, is capped with hydrogen, which the count of atoms includes"], "other_endings": [], "bonding": "shortest distance across 1.43 Å (C–O, the film's atom first); contacts within 1.17 times their covalent radii and 0.7 Å of both atoms' shortest: C–O 2.3 per nm² at 1.43 Å, C–Ba 9.1 per nm² at 2.77–3.01 Å", "structure": {"cell_A": [[5.156, 0.0, 0.0], [0.0, 8.534, 0.0], [0.0, 0.0, 50.4]], "symbols": "O Ba Si O O Ti O O O O Si Ba O O Ba Si O O Ti O O O O Si Ba O O Ba Si O O Ti O O O O Si Ba O O Ba Si O O Ti O O O O Si Ba O O Ba Si O O Ti O O O O Si Ba O C C C C C C C C C C C C C C H C C C C C C C C C C C C C C H C C C C C C C C C C C C C C H C C C C C C C C C C C C C C H C C C C C C C C C C C C C C H C C C C C C C C C C C C C C H C C C C C C C C C C C C C C H C C C C C C C C C C C C C C H", "substrate_atoms": 65, "positions_from_the_learned_potential_A": [[2.99, 4.75, 6.56], [5.01, 3.49, 7.3], [2.45, 5.61, 7.79], [0.86, 5.6, 7.99], [3.02, 7.14, 8.07], [2.59, 0.08, 9.15], [0.94, 0.11, 9.43], [3.09, 4.7, 9.13], [3.16, 1.97, 9.14], [0.94, 3.3, 9.91], [2.53, 3.33, 9.91], [0.02, 5.88, 10.39], [3.29, 7.96, 10.76], [3.18, 3.44, 11.41], [0.01, 1.59, 11.71], [2.62, 7.44, 12.17], [1.04, 7.46, 12.22], [3.33, 6.03, 12.55], [2.76, 4.27, 13.21], [1.06, 4.27, 13.21], [3.25, 0.0, 13.21], [3.33, 2.5, 13.87], [1.05, 1.07, 14.29], [2.64, 1.09, 14.31], [5.14, 7.06, 14.69], [3.33, 4.93, 14.98], [3.33, 0.66, 15.71], [5.14, 2.79, 16.0], [2.64, 5.36, 16.39], [1.05, 5.34, 16.41], [3.33, 6.77, 16.82], [2.76, 0.0, 17.48], [1.06, 0.0, 17.48], [3.25, 4.27, 17.48], [3.33, 1.77, 18.14], [1.05, 3.19, 18.55], [2.64, 3.17, 18.57], [5.14, 5.75, 18.96], [3.33, 7.88, 19.25], [3.33, 3.61, 19.98], [5.14, 1.48, 20.27], [2.64, 7.44, 20.65], [1.05, 7.46, 20.67], [3.33, 6.03, 21.09], [2.76, 4.27, 21.75], [1.06, 4.27, 21.75], [3.25, 0.0, 21.75], [3.33, 2.5, 22.41], [1.04, 1.08, 22.76], [2.61, 1.1, 22.79], [0.02, 6.97, 23.18], [3.32, 5.0, 23.57], [3.27, 0.6, 24.22], [5.13, 2.72, 24.52], [2.6, 5.23, 25.01], [1.02, 5.26, 24.9], [3.18, 6.62, 25.73], [2.59, 8.5, 25.84], [0.94, 8.41, 25.6], [3.11, 3.94, 25.95], [3.03, 1.46, 26.92], [0.84, 3.02, 26.92], [2.39, 2.95, 27.15], [0.04, 5.43, 27.4], [2.9, 3.9, 28.43], [0.24, 1.13, 42.74], [4.11, 1.84, 42.25], [4.11, 1.83, 40.71], [4.11, 0.4, 40.2], [4.11, 0.4, 38.66], [0.24, 1.11, 38.15], [0.24, 1.11, 36.61], [4.11, 1.82, 36.09], [4.11, 1.82, 34.55], [4.11, 0.4, 34.03], [4.11, 0.39, 32.46], [0.24, 1.1, 32.06], [0.25, 1.05, 30.13], [4.12, 1.76, 30.0], [0.24, 1.14, 43.84], [4.11, 3.27, 42.74], [2.82, 3.97, 42.25], [2.82, 3.96, 40.71], [2.82, 2.54, 40.2], [2.82, 2.53, 38.66], [4.11, 3.24, 38.15], [4.11, 3.24, 36.61], [2.82, 3.95, 36.09], [2.82, 3.95, 34.55], [2.82, 2.53, 34.03], [2.82, 2.52, 32.47], [4.1, 3.23, 31.98], [4.13, 3.19, 30.35], [2.82, 3.89, 29.86], [4.11, 3.27, 43.84], [2.82, 1.13, 42.74], [1.53, 1.84, 42.25], [1.53, 1.83, 40.71], [1.53, 0.4, 40.2], [1.53, 0.4, 38.66], [2.82, 1.11, 38.15], [2.82, 1.11, 36.61], [1.53, 1.82, 36.09], [1.53, 1.82, 34.55], [1.53, 0.4, 34.03], [1.53, 0.39, 32.46], [2.82, 1.1, 32.07], [2.82, 1.06, 30.13], [1.53, 1.76, 29.95], [2.82, 1.14, 43.84], [1.53, 3.27, 42.74], [0.24, 3.97, 42.25], [0.24, 3.96, 40.71], [0.24, 2.54, 40.2], [0.24, 2.53, 38.66], [1.53, 3.24, 38.15], [1.53, 3.24, 36.61], [0.24, 3.95, 36.09], [0.24, 3.95, 34.55], [0.24, 2.53, 34.03], [0.24, 2.52, 32.47], [1.53, 3.22, 31.97], [1.51, 3.19, 30.33], [0.24, 3.9, 29.97], [1.53, 3.27, 43.84], [0.24, 5.4, 42.74], [4.11, 6.1, 42.25], [4.11, 6.1, 40.71], [4.11, 4.67, 40.2], [4.11, 4.66, 38.66], [0.24, 5.37, 38.15], [0.24, 5.38, 36.61], [4.11, 6.08, 36.09], [4.11, 6.09, 34.55], [4.11, 4.66, 34.03], [4.11, 4.66, 32.48], [0.24, 5.37, 31.99], [0.24, 5.34, 30.35], [4.1, 6.04, 29.96], [0.24, 5.4, 43.84], [4.11, 7.53, 42.74], [2.82, 8.24, 42.25], [2.82, 8.23, 40.71], [2.82, 6.81, 40.2], [2.82, 6.8, 38.66], [4.11, 7.51, 38.15], [4.11, 7.51, 36.61], [2.82, 8.22, 36.09], [2.82, 8.22, 34.55], [2.82, 6.8, 34.03], [2.82, 6.8, 32.46], [4.11, 7.5, 32.07], [4.11, 7.46, 30.12], [2.82, 8.16, 29.92], [4.11, 7.54, 43.84], [2.82, 5.4, 42.74], [1.53, 6.1, 42.25], [1.53, 6.1, 40.71], [1.53, 4.67, 40.2], [1.53, 4.66, 38.66], [2.82, 5.37, 38.15], [2.82, 5.38, 36.61], [1.53, 6.08, 36.09], [1.53, 6.09, 34.55], [1.53, 4.66, 34.03], [1.53, 4.66, 32.47], [2.82, 5.35, 31.96], [2.81, 5.35, 30.33], [1.52, 6.03, 29.91], [2.82, 5.4, 43.84], [1.53, 7.53, 42.74], [0.24, 8.24, 42.25], [0.24, 8.23, 40.71], [0.24, 6.81, 40.2], [0.24, 6.8, 38.66], [1.53, 7.51, 38.15], [1.53, 7.51, 36.61], [0.24, 8.22, 36.09], [0.24, 8.22, 34.55], [0.24, 6.8, 34.03], [0.24, 6.8, 32.46], [1.53, 7.51, 32.06], [1.53, 7.45, 30.12], [0.24, 8.16, 29.9], [1.53, 7.54, 43.84]], "relaxed_positions_A": [[2.99, 4.75, 6.56], [5.01, 3.49, 7.3], [2.45, 5.61, 7.79], [0.86, 5.6, 7.99], [3.02, 7.14, 8.07], [2.59, 0.08, 9.15], [0.94, 0.11, 9.43], [3.09, 4.7, 9.13], [3.16, 1.97, 9.14], [0.94, 3.3, 9.91], [2.53, 3.33, 9.91], [0.02, 5.88, 10.39], [3.29, 7.96, 10.76], [3.18, 3.44, 11.41], [0.01, 1.59, 11.71], [2.62, 7.44, 12.17], [1.04, 7.46, 12.22], [3.33, 6.03, 12.55], [2.76, 4.27, 13.21], [1.06, 4.27, 13.21], [3.25, 0.0, 13.21], [3.33, 2.5, 13.87], [1.05, 1.07, 14.29], [2.64, 1.09, 14.31], [5.14, 7.06, 14.69], [3.33, 4.93, 14.98], [3.33, 0.66, 15.71], [5.14, 2.79, 16.0], [2.64, 5.36, 16.39], [1.05, 5.34, 16.41], [3.33, 6.77, 16.82], [2.76, 0.0, 17.48], [1.06, 0.0, 17.48], [3.25, 4.27, 17.48], [3.33, 1.77, 18.14], [1.05, 3.19, 18.55], [2.64, 3.17, 18.57], [5.14, 5.75, 18.96], [3.33, 7.88, 19.25], [3.33, 3.61, 19.98], [5.14, 1.48, 20.27], [2.64, 7.44, 20.65], [1.05, 7.46, 20.67], [3.33, 6.03, 21.09], [2.76, 4.27, 21.75], [1.06, 4.27, 21.75], [3.25, 0.0, 21.75], [3.33, 2.5, 22.41], [1.03, 1.09, 22.75], [2.61, 1.1, 22.79], [-0.0, 7.01, 23.22], [3.3, 5.01, 23.54], [3.25, 0.6, 24.22], [5.13, 2.72, 24.56], [2.58, 5.24, 24.99], [1.0, 5.27, 24.88], [3.18, 6.62, 25.7], [2.59, 8.49, 25.86], [0.93, 8.4, 25.6], [3.09, 3.94, 25.9], [3.01, 1.49, 26.87], [0.83, 3.07, 26.94], [2.39, 2.98, 27.11], [0.06, 5.53, 27.43], [2.97, 3.88, 28.38], [0.27, 1.08, 42.64], [4.14, 1.78, 42.16], [4.14, 1.78, 40.61], [4.14, 0.35, 40.1], [4.14, 0.35, 38.57], [0.27, 1.06, 38.05], [0.27, 1.06, 36.51], [4.14, 1.77, 35.99], [4.14, 1.77, 34.45], [4.14, 0.34, 33.94], [4.14, 0.34, 32.39], [0.27, 1.05, 31.9], [0.27, 1.04, 30.27], [4.14, 1.74, 29.92], [0.27, 1.09, 43.74], [4.14, 3.21, 42.64], [2.85, 3.92, 42.16], [2.85, 3.91, 40.61], [2.85, 2.49, 40.1], [2.85, 2.48, 38.57], [4.14, 3.19, 38.05], [4.14, 3.19, 36.51], [2.85, 3.9, 35.99], [2.85, 3.9, 34.45], [2.85, 2.48, 33.94], [2.85, 2.47, 32.4], [4.13, 3.18, 31.9], [4.15, 3.17, 30.32], [2.86, 3.87, 29.8], [4.14, 3.22, 43.74], [2.85, 1.08, 42.64], [1.56, 1.78, 42.16], [1.56, 1.78, 40.61], [1.56, 0.35, 40.1], [1.56, 0.35, 38.57], [2.85, 1.06, 38.05], [2.85, 1.06, 36.51], [1.56, 1.77, 35.99], [1.56, 1.77, 34.45], [1.56, 0.34, 33.94], [1.56, 0.34, 32.39], [2.85, 1.05, 31.9], [2.85, 1.04, 30.27], [1.56, 1.74, 29.91], [2.85, 1.09, 43.74], [1.56, 3.21, 42.64], [0.27, 3.92, 42.16], [0.27, 3.91, 40.61], [0.27, 2.49, 40.1], [0.27, 2.48, 38.57], [1.56, 3.19, 38.05], [1.56, 3.19, 36.51], [0.27, 3.9, 35.99], [0.27, 3.9, 34.45], [0.27, 2.48, 33.94], [0.27, 2.48, 32.39], [1.57, 3.18, 31.89], [1.56, 3.17, 30.29], [0.27, 3.88, 29.93], [1.56, 3.22, 43.74], [0.27, 5.35, 42.64], [4.14, 6.05, 42.16], [4.14, 6.05, 40.61], [4.14, 4.62, 40.1], [4.14, 4.61, 38.57], [0.27, 5.32, 38.05], [0.27, 5.32, 36.51], [4.14, 6.03, 35.99], [4.14, 6.04, 34.45], [4.14, 4.61, 33.94], [4.14, 4.61, 32.39], [0.27, 5.31, 31.89], [0.28, 5.31, 30.27], [4.13, 6.0, 29.93], [0.27, 5.35, 43.74], [4.14, 7.48, 42.64], [2.85, 8.19, 42.16], [2.85, 8.18, 40.61], [2.85, 6.75, 40.1], [2.85, 6.75, 38.57], [4.14, 7.46, 38.05], [4.14, 7.46, 36.51], [2.85, 8.17, 35.99], [2.85, 8.17, 34.45], [2.85, 6.75, 33.94], [2.85, 6.74, 32.39], [4.14, 7.45, 31.9], [4.14, 7.44, 30.27], [2.84, 8.15, 29.91], [4.14, 7.49, 43.74], [2.85, 5.35, 42.64], [1.56, 6.05, 42.16], [1.56, 6.05, 40.61], [1.56, 4.62, 40.1], [1.56, 4.61, 38.57], [2.85, 5.32, 38.05], [2.85, 5.32, 36.51], [1.56, 6.03, 35.99], [1.56, 6.04, 34.45], [1.56, 4.61, 33.94], [1.56, 4.61, 32.39], [2.84, 5.3, 31.88], [2.83, 5.32, 30.29], [1.56, 6.01, 29.78], [2.85, 5.35, 43.74], [1.56, 7.48, 42.64], [0.27, 8.19, 42.16], [0.27, 8.18, 40.61], [0.27, 6.75, 40.1], [0.27, 6.75, 38.57], [1.56, 7.46, 38.05], [1.56, 7.46, 36.51], [0.27, 8.17, 35.99], [0.27, 8.17, 34.45], [0.27, 6.75, 33.94], [0.27, 6.74, 32.38], [1.56, 7.45, 31.88], [1.56, 7.43, 30.27], [0.27, 8.14, 29.91], [1.56, 7.49, 43.74]], "largest_force_eV_per_A": 0.158}, "spins_of_the_dangling_bonds": ["from a start with parallel spins, and in our DFT code's spheres, the 8 atoms with dangling bonds on C's joining face keep 0.36 µB when it's bare, and 0.01 to 0.36 µB, of both signs, in the joined cell", "spin on the dangling bonds of its joining face lowers C's bare slab by 1.24 J/m², once it's relaxed again", "starting the dangling bonds with spin lowers the joined cell by 0.56 J/m², once it's relaxed again"], "notes_on_the_results": {"warnings": ["Alone, the slab of C has states deep in its gap, as a face that isn't fully reconstructed does. Its bare levels, the dipole and the work may therefore be far from a real surface's, and so may the line-up where the crystals hardly bond.", "The dangling bonds' spins were started only in the collinear ways that the method names, on structures that were found without them. r²SCAN often favours magnetism too much, and the real face may have none."], "why_null": "Values of bare_ionisation_energy_eV, bare_electron_affinity_eV, valence_offset_eV, conduction_offset_eV, work_of_separation_J_per_m2, interface_dipole_eV and alignment that aren't known to be sound are left out."}, "run_times": ["structure search with the learned potential PET-MAD and D3 (185 atoms): 728 s on 16 vCPUs (AMD EPYC).", "r²SCAN+rVV10 potentials and edges of a bulk crystal in our DFT code, 2 runs (2 to 26 atoms): 7 to 10 s each on 16 vCPUs (AMD EPYC).", "HSE06 band edges of a bulk crystal in our DFT code (26 atoms): 10 s on 60 vCPUs (AMD EPYC).", "HSE06 band edges of a bulk crystal in our DFT code (2 atoms): 4 s on 16 vCPUs (AMD EPYC).", "r²SCAN+rVV10 relaxation of a slab in our DFT code, 5 runs (65 to 185 atoms): 73 to 2,203 s each on 16 vCPUs (AMD EPYC, Intel Xeon).", "r²SCAN+rVV10 single point of a slab in our DFT code, 3 runs (65 to 185 atoms): 36 to 216 s each on 16 vCPUs (AMD EPYC, Intel Xeon).", "r²SCAN+rVV10 single point of a slab, from further starts of its spins, in our DFT code, 4 runs (120 to 185 atoms): 117 to 487 s each on 16 vCPUs (Intel Xeon).", "r²SCAN+rVV10 relaxation of a slab, from further starts of its spins, in our DFT code, 3 runs (120 to 185 atoms): 493 to 4,127 s each on 16 vCPUs (Intel Xeon).", "HSE06 band edges of Ba₂TiSi₂O₈, at listed points and over the zone, in our DFT code (26 atoms): 29 s on 16 vCPUs (AMD EPYC).", "HSE06 band edges of C, at listed points and over the zone, in our DFT code (2 atoms): 6 s on 16 vCPUs (AMD EPYC)."]}